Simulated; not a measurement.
{"subject": "Segregation of C to the Σ13 (431)[-111] symmetric tilt boundary of Mo (bcc)", "series": ["Guests at the Σ13 (431)[-111] symmetric tilt boundary of Mo (bcc), in which the guest changes", "C at the grain boundaries of Mo (bcc), in which the boundary changes", "C at the Σ13 (431)[-111] symmetric tilt boundary of bcc metals, in which the host changes"], "method": "Plane-wave PAW r²SCAN, at a cutoff of 450 eV, with no spin–orbit coupling, zero-point energy or entropy. The periodic cell has 160 sites and one guest for every 1.01 nm² of the boundary, 10.3 Å from its images. Its size is fixed, and its second boundary, whose atoms are held, is 12.6 Å away. The learned potential PET-MAD proposed forms at the boundary from 137 starts. r²SCAN relaxed 18 of those forms, mostly the likeliest to be lowest. The perfect crystal, in a cell of 128 sites, was searched likewise. The starts had the guest both on sites and in holes, and an atom that it replaces goes to the perfect crystal. A guest beside a vacancy wasn't tried, and a large one may lie lower there. Relaxations ran to 0.015 eV/Å, looser than the program's default, on 4 k-points with a Gaussian smearing of 0.25 eV. Each energy is a single point on 24 k-points, at a smearing of 0.15 eV, with a search for lower electronic states, extrapolated to no smearing. In those the program solves a few k-points and interpolates to the rest, which isn't its default, and the search's trials take a coarser mesh. The other cells' meshes are about as dense. The other methods are such single points on r²SCAN's lowest structures, scaled to their own volume of Mo: PBEsol (390 eV, lengths × 0.9932) and RPBE (390 eV, lengths × 1.008). Neighbours are an element's atoms up to 1.25 times as far as its nearest. A segregation energy is a form's energy less that of the guest's lowest form in the perfect crystal, so a negative one means that the boundary binds it. Whether the guest would dissolve or precipitate isn't tested.", "known_errors": "In our tests on 14 cases in metals, twice the area moved the lowest segregation energy by 0.04 eV on average (6% of the mean size, and at most 0.20 eV), and the change in the work of separation by 0.05 eV on average (5% of the mean size, and at most 0.39 eV). Harder searches on other potentials found a form over 0.05 eV lower, in the bulk or at the boundary, in none of 40 random cases, and on the faces in 1 of 40.", "lab_check": "This sort missed its lab check, of segregation energies in metals. Differences between guests' enthalpies in one metal were off by 0.43 eV, or 139% of their measured size. The median of three of our higher-energy boundaries stood for a polycrystal. Ours is the lowest site's energy at 0 K, while a measurement is made hot, and averages over many sites.", "clean_boundary": {"method": "r²SCAN", "crystal": "bcc", "sigma": 13, "disorientation_deg": 27.8, "energy_J_m2": 1.931, "excess_volume_A": 0.25, "work_of_separation_J_m2": 4.53, "roomiest_hole_radius_A": 2.06, "roomiest_hole_radius_in_the_bulk_A": 1.76, "repeat_in_coincidence_cells": 1, "found_by": "A search of 2,399 trials on interatomic potentials, ranked by the learned PET-MAD, varied the grains' slide, the boundary's number of atoms and its repeat, at the crystal's composition. r²SCAN relaxed the lowest candidates, and this is the lowest of those that ended soundly, or the simplest that ties with it."}, "in_the_perfect_crystal": [{"form": "interstitial", "r²SCAN": {"nearest_site_of_the_clean_cell_A": 1.58, "guest_to_neighbours_A": {"Mo": [1.94, 1.94, 2.18, 2.18, 2.18, 2.18]}, "guest_Voronoi_volume_A3": 9.2, "largest_move_of_the_host_A": 0.37, "guest_Bader_charge_e": -1.55}}, {"form": "in place of Mo", "r²SCAN": {"site_without_the_guest": {"neighbours": "14 Mo at a mean 2.91 Å", "Voronoi_volume_A3": 15.6}, "guest_off_that_site_A": 1.31, "guest_to_neighbours_A": {"Mo": [2.12, 2.12, 2.12, 2.12, 2.12]}, "guest_Voronoi_volume_A3": 13.0, "largest_move_of_the_host_A": 0.28, "guest_Bader_charge_e": -1.35, "above_the_lowest_eV": 1.39}}], "at_the_boundary": [{"form": "interstitial, 0.6 Å from the plane", "such_places_per_nm2": 7.9, "r²SCAN": {"nearest_site_of_the_clean_cell_A": 2.0, "guest_to_neighbours_A": {"Mo": [2.11, 2.17, 2.21, 2.22, 2.28, 2.35, 2.54]}, "guest_Voronoi_volume_A3": 10.9, "largest_move_of_the_host_A": 0.21, "guest_Bader_charge_e": -1.47, "segregation_energy_eV": -1.77}}, {"form": "interstitial, 1.3 Å from the plane", "such_places_per_nm2": 7.9, "r²SCAN": {"nearest_site_of_the_clean_cell_A": 1.56, "guest_to_neighbours_A": {"Mo": [2.06, 2.09, 2.13, 2.14, 2.17, 2.21]}, "guest_Voronoi_volume_A3": 9.9, "largest_move_of_the_host_A": 0.64, "guest_Bader_charge_e": -1.54, "segregation_energy_eV": -1.72}}, {"form": "interstitial, 1.8 Å from the plane", "such_places_per_nm2": 7.9, "r²SCAN": {"nearest_site_of_the_clean_cell_A": 1.36, "guest_to_neighbours_A": {"Mo": [2.03, 2.07, 2.15, 2.16, 2.18, 2.22]}, "guest_Voronoi_volume_A3": 10.1, "largest_move_of_the_host_A": 0.78, "guest_Bader_charge_e": -1.53, "segregation_energy_eV": -1.47}}, {"form": "interstitial, 2.1 Å from the plane", "such_places_per_nm2": 7.9, "r²SCAN": {"nearest_site_of_the_clean_cell_A": 1.48, "guest_to_neighbours_A": {"Mo": [2.0, 2.03, 2.18, 2.2, 2.2, 2.21]}, "guest_Voronoi_volume_A3": 9.8, "largest_move_of_the_host_A": 0.56, "guest_Bader_charge_e": -1.52, "segregation_energy_eV": -1.27}}, {"form": "interstitial, 0.7 Å from the plane", "such_places_per_nm2": 7.9, "r²SCAN": {"nearest_site_of_the_clean_cell_A": 1.82, "guest_to_neighbours_A": {"Mo": [2.05, 2.06, 2.06, 2.08, 2.22]}, "guest_Voronoi_volume_A3": 11.3, "largest_move_of_the_host_A": 0.25, "guest_Bader_charge_e": -1.39, "segregation_energy_eV": -1.26}}, {"form": "interstitial, 0.6 Å from the plane", "such_places_per_nm2": 7.9, "r²SCAN": {"nearest_site_of_the_clean_cell_A": 1.84, "guest_to_neighbours_A": {"Mo": [2.06, 2.07, 2.13, 2.16, 2.25, 2.44]}, "guest_Voronoi_volume_A3": 11.2, "largest_move_of_the_host_A": 0.26, "guest_Bader_charge_e": -1.4, "segregation_energy_eV": -1.24}}, {"form": "interstitial, 0.6 Å from the plane", "such_places_per_nm2": 7.9, "r²SCAN": {"nearest_site_of_the_clean_cell_A": 1.59, "guest_to_neighbours_A": {"Mo": [2.01, 2.02, 2.1, 2.11, 2.28, 2.42]}, "guest_Voronoi_volume_A3": 10.5, "largest_move_of_the_host_A": 0.44, "guest_Bader_charge_e": -1.5, "segregation_energy_eV": -1.09}}, {"form": "interstitial, 2.7 Å from the plane", "such_places_per_nm2": 7.9, "r²SCAN": {"nearest_site_of_the_clean_cell_A": 1.34, "guest_to_neighbours_A": {"Mo": [2.03, 2.08, 2.11, 2.14, 2.15, 2.22]}, "guest_Voronoi_volume_A3": 10.0, "largest_move_of_the_host_A": 0.94, "guest_Bader_charge_e": -1.52, "segregation_energy_eV": -0.64}}, {"form": "interstitial, 2.6 Å from the plane", "such_places_per_nm2": 7.9, "r²SCAN": {"nearest_site_of_the_clean_cell_A": 1.24, "guest_to_neighbours_A": {"Mo": [2.1, 2.1, 2.11, 2.16, 2.16, 2.19]}, "guest_Voronoi_volume_A3": 10.2, "largest_move_of_the_host_A": 1.01, "guest_Bader_charge_e": -1.5, "segregation_energy_eV": -0.53}}, {"form": "interstitial, 3.4 Å from the plane", "such_places_per_nm2": 7.9, "r²SCAN": {"nearest_site_of_the_clean_cell_A": 1.34, "guest_to_neighbours_A": {"Mo": [2.0, 2.02, 2.15, 2.17, 2.19, 2.21]}, "guest_Voronoi_volume_A3": 9.6, "largest_move_of_the_host_A": 0.69, "guest_Bader_charge_e": -1.53, "segregation_energy_eV": -0.47}}, {"form": "interstitial, 3.1 Å from the plane", "such_places_per_nm2": 7.9, "r²SCAN": {"nearest_site_of_the_clean_cell_A": 1.32, "guest_to_neighbours_A": {"Mo": [2.06, 2.08, 2.13, 2.16, 2.17, 2.21]}, "guest_Voronoi_volume_A3": 10.2, "largest_move_of_the_host_A": 1.08, "guest_Bader_charge_e": -1.51, "segregation_energy_eV": -0.4}}, {"form": "in place of Mo, 2.4 Å from the plane", "such_places_per_nm2": 7.9, "r²SCAN": {"site_without_the_guest": {"neighbours": "9 Mo at a mean 2.78 Å", "Voronoi_volume_A3": 16.4}, "guest_off_that_site_A": 1.05, "guest_to_neighbours_A": {"Mo": [2.14, 2.15, 2.17, 2.17, 2.2, 2.24]}, "guest_Voronoi_volume_A3": 11.0, "largest_move_of_the_host_A": 1.1, "guest_Bader_charge_e": -1.5, "segregation_energy_eV": -0.38}}, {"form": "interstitial, 2.4 Å from the plane", "such_places_per_nm2": 7.9, "r²SCAN": {"nearest_site_of_the_clean_cell_A": 1.3, "guest_to_neighbours_A": {"Mo": [2.02, 2.02, 2.17, 2.17, 2.25, 2.25]}, "guest_Voronoi_volume_A3": 10.2, "largest_move_of_the_host_A": 0.84, "guest_Bader_charge_e": -1.49, "segregation_energy_eV": -0.33}}, {"form": "in place of Mo, 1.2 Å from the plane (the tightest site)", "such_places_per_nm2": 7.9, "r²SCAN": {"site_without_the_guest": {"neighbours": "10 Mo at a mean 2.78 Å", "Voronoi_volume_A3": 15.5}, "guest_off_that_site_A": 0.91, "guest_to_neighbours_A": {"Mo": [2.09, 2.15, 2.16, 2.17, 2.18, 2.22]}, "guest_Voronoi_volume_A3": 10.5, "largest_move_of_the_host_A": 1.1, "guest_Bader_charge_e": -1.51, "segregation_energy_eV": -0.3}}, {"form": "interstitial, 3.8 Å from the plane", "such_places_per_nm2": 7.9, "r²SCAN": {"nearest_site_of_the_clean_cell_A": 1.55, "guest_to_neighbours_A": {"Mo": [1.94, 1.96, 2.16, 2.17, 2.18, 2.2]}, "guest_Voronoi_volume_A3": 9.3, "largest_move_of_the_host_A": 0.41, "guest_Bader_charge_e": -1.55, "segregation_energy_eV": -0.19}}, {"form": "interstitial, 3.1 Å from the plane", "such_places_per_nm2": 7.9, "r²SCAN": {"nearest_site_of_the_clean_cell_A": 1.56, "guest_to_neighbours_A": {"Mo": [1.94, 1.95, 2.15, 2.15, 2.18, 2.28]}, "guest_Voronoi_volume_A3": 9.3, "largest_move_of_the_host_A": 0.38, "guest_Bader_charge_e": -1.55, "segregation_energy_eV": -0.1}}, {"form": "interstitial, 4.1 Å from the plane", "such_places_per_nm2": 7.9, "r²SCAN": {"nearest_site_of_the_clean_cell_A": 1.48, "guest_to_neighbours_A": {"Mo": [1.94, 1.95, 2.17, 2.17, 2.18, 2.18]}, "guest_Voronoi_volume_A3": 9.2, "largest_move_of_the_host_A": 0.46, "guest_Bader_charge_e": -1.55, "segregation_energy_eV": 0.09}}], "lowest_form": {"segregation_energy_eV": {"r²SCAN": -1.77, "PBEsol": -1.77, "RPBE": -1.56}, "agreement": "The methods agree on the sign. In r²SCAN, PBEsol and RPBE the boundary binds the guest. They span 0.21 eV, or 12% of the largest."}, "cohesion": {"method": "The cell is parted at the weakest cut that was found for the clean boundary (others may be as weak) by 13 Å of vacuum, with a dipole correction, and relaxed. The change in the work of separation is the guest's energy on the faces less that in its lowest form at the boundary (Rice and Wang's measure), so a positive one strengthens it and a negative one embrittles it. This is ideal brittle parting, with no plasticity, and it matters only as far as the guest gathers there. r²SCAN relaxed 12 of the potential's forms on the faces.", "lab_check": "This sort passed its lab check, of the sign of a guest's effect on cohesion in metals. Most of those measurements are loose, and the size of the change is unchecked.", "with_the_guest_in_its_lowest_form_on_or_just_under_either_face": {"form": "added, 0.3 Å beyond the outermost plane of a face", "r²SCAN": {"guest_to_neighbours_A": {"Mo": [1.94, 1.97, 2.39]}, "largest_move_of_the_host_A": 0.1, "guest_Bader_charge_e": -1.22, "change_in_work_function_eV": 0.13, "segregation_energy_eV": -1.61}, "change_in_work_of_separation_eV_per_guest": {"r²SCAN": 0.17, "PBEsol": 0.37, "RPBE": 0.12}, "at_this_coverage": {"r²SCAN": {"J_m2": 0.03, "percent_of_the_clean_work": 0.6}}, "agreement": "The methods agree on the sign. In r²SCAN, PBEsol and RPBE it raises the work of separation of the boundary. They span 0.25 eV, or 68% of the largest."}, "with_the_guest_left_where_that_cut_finds_it": {"form": "added, in the outermost plane of a face", "r²SCAN": {"guest_to_neighbours_A": {"Mo": [1.96, 2.03, 2.15, 2.17, 2.38]}, "largest_move_of_the_host_A": 0.63, "guest_Bader_charge_e": -1.4, "change_in_work_function_eV": -0.05, "segregation_energy_eV": -1.53}, "change_in_work_of_separation_eV_per_guest": {"r²SCAN": 0.24, "PBEsol": 0.35, "RPBE": 0.16}, "at_this_coverage": {"r²SCAN": {"J_m2": 0.04, "percent_of_the_clean_work": 0.8}}, "agreement": "The methods agree on the sign. In r²SCAN, PBEsol and RPBE it raises the work of this parting, which isn't the easiest. They span 0.19 eV, or 54% of the largest."}}, "structure": {"about": "The lowest form at the boundary, relaxed in r²SCAN, in Å, from the guest outwards. The boundary is normal to z.", "cell": [[10.915, 0.0, 0.0], [-4.548, 9.276, 0.0], [0.0, 0.0, 25.211]], "atoms": "C 0.00 0.00 0.00; Mo -1.34 -0.29 -1.60; Mo 1.14 -0.58 1.76; Mo 0.00 1.88 1.16; Mo 0.24 -2.21 -0.04; Mo 1.50 -0.35 -1.69; Mo -1.64 -0.56 1.59; Mo 0.64 2.12 -1.23; Mo -2.10 2.29 -1.25; Mo -2.54 -2.34 -0.04; Mo -2.76 1.86 1.09; Mo 2.77 1.85 1.12; Mo -0.48 -2.92 -2.36; Mo 3.00 -2.31 -0.03; Mo -0.80 1.17 3.54; Mo -0.36 1.42 -3.60; Mo -0.76 -3.13 2.28; Mo 3.79 -0.59 1.70; Mo 1.94 1.19 3.55; Mo 3.39 2.25 -1.25; Mo 0.50 -1.05 -4.13; Mo 0.12 -1.33 4.12; Mo -4.04 -0.27 -1.58; Mo 1.97 -3.15 2.28; Mo 2.26 -2.92 -2.35; Mo 4.17 -0.28 -1.59; Mo -0.79 4.43 0.20; Mo 2.37 1.43 -3.60; Mo -4.40 -0.59 1.68; Mo 1.01 3.71 2.84; Mo 1.91 4.41 0.22; Mo -2.24 -1.05 -4.15; Mo -3.21 -2.90 -2.37; Mo -3.09 1.42 -3.60; Mo -1.73 3.70 2.83; Mo -2.61 -1.33 4.12; Mo -1.26 3.95 -2.95; Mo -3.51 1.16 3.52; Mo 1.44 3.95 -2.93; Mo -3.47 -3.13 2.29; Mo 2.87 -1.34 4.15; Mo 3.25 -1.05 -4.13; Mo -4.80 2.27 -1.26; Mo -3.52 4.45 0.21; Mo -5.46 1.82 1.09; Mo 4.67 1.17 3.53; Mo 0.10 2.96 5.34; Mo 1.04 0.43 6.00; Mo 4.70 -3.14 2.30; Mo -1.29 -3.55 -4.81; Mo 1.44 -3.54 -4.80; Mo 5.71 -2.31 -0.03; Mo 1.04 -3.83 4.73; Mo -1.27 0.73 -6.03; Mo 4.98 -2.91 -2.35; Mo -1.69 0.43 6.00; Mo 1.46 0.74 -6.03; Mo -1.68 -3.83 4.73; Mo 0.53 3.24 -5.42; Mo -4.00 3.96 -2.97; Mo -4.46 3.69 2.81; Mo -2.63 2.95 5.33; Mo -2.20 3.24 -5.42; Mo 2.84 2.95 5.34; Mo -0.38 -1.75 -6.63; Mo -0.81 -2.06 6.59; Mo -5.82 1.43 -3.60; Mo 5.59 -1.33 4.13; Mo 3.25 3.24 -5.42; Mo 3.77 0.43 6.00; Mo 1.91 -2.06 6.59; Mo 3.77 -3.83 4.73; Mo 2.34 -1.75 -6.62; Mo -4.00 0.74 -6.03; Mo 4.17 -3.55 -4.80; Mo 5.96 -1.04 -4.12; Mo 4.19 0.74 -6.03; Mo -4.42 0.43 6.00; Mo -3.12 -1.75 -6.62; Mo -6.23 4.45 0.22; Mo -3.54 -2.05 6.58; Mo -4.93 3.24 -5.42; Mo -5.35 2.95 5.32; Mo -0.80 2.21 7.80; Mo -0.39 2.54 -7.88; Mo 4.65 -2.06 6.59; Mo 1.93 2.21 7.81; Mo -6.75 3.96 -2.96; Mo 0.55 -4.26 -7.29; Mo 0.54 0.04 -8.48; Mo 0.13 -0.30 8.51; Mo 0.11 -4.56 7.19; Mo 5.07 -1.75 -6.62; Mo -7.18 3.69 2.81; Mo 2.34 2.54 -7.88; Mo -2.18 -4.26 -7.28; Mo -2.19 0.04 -8.48; Mo -3.53 2.21 7.80; Mo -3.12 2.54 -7.88; Mo -2.60 -0.30 8.50; Mo -2.62 -4.56 7.19; Mo 6.50 -3.84 4.73; Mo 2.83 -4.56 7.19; Mo 2.86 -0.30 8.51; Mo 3.28 -4.26 -7.28; Mo 3.27 0.04 -8.48; Mo 6.88 -3.55 -4.80; Mo 0.99 -2.76 9.02; Mo -1.27 -2.47 -9.09; Mo 1.46 -2.47 -9.10; Mo -1.74 -2.76 9.02; Mo -4.92 0.03 -8.48; Mo -5.85 2.54 -7.88; Mo 3.71 -2.76 9.02; Mo 5.57 -4.56 7.19; Mo 5.59 -0.30 8.51; Mo -4.00 -2.47 -9.10; Mo -6.26 2.21 7.81; Mo 4.18 -2.47 -9.09; Mo 6.01 -4.26 -7.28; Mo 0.08 3.96 9.64; Mo 1.11 1.55 10.25; Mo -1.62 1.55 10.25; Mo -1.31 1.85 -10.31; Mo 1.42 1.85 -10.31; Mo 0.56 4.31 -9.80; Mo -2.64 3.96 9.63; Mo 2.81 3.96 9.63; Mo -2.16 4.31 -9.80; Mo -0.38 -0.69 -10.92; Mo 3.84 1.55 10.25; Mo -0.80 -1.08 11.06; Mo 2.35 -0.69 -10.92; Mo 3.29 4.31 -9.80; Mo -4.03 1.85 -10.31; Mo -4.35 1.55 10.25; Mo 4.15 1.85 -10.31; Mo 1.92 -1.08 11.06; Mo -3.11 -0.69 -10.93; Mo 6.44 -2.76 9.02; Mo -3.53 -1.08 11.06; Mo -5.37 3.96 9.63; Mo -4.89 4.31 -9.80; Mo -0.04 -3.63 11.34; Mo 0.65 -3.09 -11.54; Mo 4.65 -1.08 11.06; Mo 5.08 -0.69 -10.92; Mo -2.08 -3.09 -11.54; Mo 2.69 -3.63 11.34; Mo -2.77 -3.63 11.34; Mo 3.38 -3.09 -11.54; Mo 0.42 1.01 12.58; Mo -2.31 1.01 12.58; Mo -0.35 3.56 -12.35; Mo 3.15 1.01 12.58; Mo 2.38 3.56 -12.35; Mo 5.42 -3.63 11.34; Mo -3.08 3.56 -12.35; Mo 6.11 -3.09 -11.54; Mo -5.04 1.01 12.58; Mo -5.81 3.56 -12.35"}, "run_times": ["relaxations with the learned potential PET-MAD, which propose the guest's sites, 3 runs (128 to 160 atoms): 76 to 519 s each on 16 vCPUs (AMD EPYC, Intel Xeon).", "r²SCAN relaxation, 34 runs (128 to 161 atoms): 161 to 1,709 s each on 8 vCPUs (AMD EPYC, Intel Xeon).", "r²SCAN single point, with a search for lower electronic states, in the DFT code, 2 runs (128 to 160 atoms): 340 to 1,703 s each on 16 vCPUs (AMD EPYC).", "r²SCAN single point, with a search for lower electronic states, in the DFT code, 22 runs (129 to 161 atoms): 35 to 119 s each on one H200.", "r²SCAN single point, with a search for lower electronic states, in the DFT code (128 atoms): 37 s on one H100.", "PBEsol stresses of the perfect crystal, for its lattice, in the DFT code (1 atoms): 5 s on 16 vCPUs (AMD EPYC).", "PBEsol single point, with a search for lower electronic states, in the DFT code (129 atoms): 225 s on 16 vCPUs (AMD EPYC).", "PBEsol single point, with a search for lower electronic states, in the DFT code, 6 runs (128 to 161 atoms): 23 to 36 s each on one H200.", "RPBE stresses of the perfect crystal, for its lattice, in the DFT code (1 atoms): 4 s on 16 vCPUs (AMD EPYC).", "RPBE single point, with a search for lower electronic states, in the DFT code (129 atoms): 192 s on 16 vCPUs (AMD EPYC).", "RPBE single point, with a search for lower electronic states, in the DFT code, 6 runs (128 to 161 atoms): 22 to 44 s each on one H200.", "r²SCAN relaxation (160 atoms): 354 s on 16 vCPUs (AMD EPYC).", "r²SCAN relaxation, 15 runs (160 to 161 atoms): 17 to 27 s each on one H200."]}